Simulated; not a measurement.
{"property": "local vibrational modes of a defect", "host": "zinc-blende BAs", "formula": "BAs", "defect": "a vacancy of B paired with an interstitial H", "symbol": "v_B–H_i", "charge": "-2", "space_group_of_the_host": "F-43m", "series": ["Local modes of an interstitial H paired with another defect, in zinc-blende BAs", "Local modes of v_B–H_i in zinc-blende BAs, by charge", "Local modes of v_B–H_i(-2) across hosts"], "method": "Every value is calculated by DFT, and not measured, in the plane-wave PAW program VASP 6.6.1, and is in the meta-GGA r²SCAN unless it's under another method's name. The cell has 64 sites, on the lattice of r²SCAN in our DFT code, with a shifted 2×2×2 k-mesh, a cutoff of 500 eV and the PAW files As_GW, B_GW and H_GW. Its charge has a uniform background, and its forces no correction for that. Each run began with a rough one in PBEsol, from neutral atoms, whose mismatch in charge can set off a BRMIX warning there. The form and spin that it starts from were the lowest at this charge in HSE06, in a search of many sites, shapes and spins in our DFT code, on an earlier build, in which this charge is stable for some Fermi levels. That leaves out states whose carrier spreads into the host's bands. Such a search misses a lower form in about 4% of cases. r²SCAN relaxed that start, and moved the light atom (H#1) by ±0.02 Å along three axes. The other force constants began as the perfect supercell's in r²SCAN, with guessed springs for new bonds. Those that a local mode needs were then calculated, by further moves along it, until at least 95% of it lay along calculated moves. That analysis is by our own code. To compare methods, the GGAs PBEsol and RPBE were each set to relax the defect in that cell, and to move it there along the highest of those modes, up to three (only the highest of a degenerate set), allowing for a small change in their shape. All keep that one lattice. Each method's own would change its values. A stretch's anharmonic levels solve Schrödinger's equation on r²SCAN's curve along that mode alone. That leaves out its coupling to bends, rotation and the neighbours' own motion, which matters most for H between two atoms or in a strong hydrogen bond. There is no dispersion term, spin–orbit coupling, temperature or zero-point expansion of the lattice.", "lab_check": "For modes of H, r²SCAN passed a check against 43 measured lines, mostly stretches, in Si, Ge, III–V and II–VI compounds and oxides. Taking the anharmonic fundamental where one is given, it was 3.3% off on average and 12% at worst, and its changes between defects in one host were 15% off, with the right sign in all 61 that were over 3%. Ten of those stretches have only a harmonic value, which was 5% too high on average. With the same anharmonic shifts, HSE06 was about 4% off (mostly too high), PBEsol 6% (mostly too low) and RPBE 3%. Over both H and heavier atoms, 45 isotope shifts were 4.6% off. Most of the measured lines were read in abstracts, reviews and tables, and no mode in a gap of the host's bands was among them.", "known_error": "No larger cell was tried in this host. In silicon, a cell of this size with this k-mesh mostly gave wavenumbers up to 3% lower than one of 216 sites, and another structure for H beside Pt or Ag. Harder PAW files at 950 eV changed 115 defects' modes by 0.5% on average and 7% at most. Moving every atom changed three defects' by at most 0.2%. A mode near a band's edge can count as local in one cell and not in another, and one can be missed if it's weakly localised, above all in a gap, or if it lies mostly on a displaced neighbour. Under 1,000 cm⁻¹ HSE06's values, which come from its forces, are now and then rough. ", "definitions": "A local mode here lies outside the perfect crystal's phonon bands (over 1% above their top, or in a gap and 2.5% clear of them), and has at least 30% of its kinetic energy on the light atoms and their neighbours. The defect's other atoms may have modes of their own, which are given apart, and only where they were calculated and lie over 2% above the bands. The point group is that of the atoms within about 3 Å of the defect, to 0.05 Å. Modes that it makes degenerate are given as one, at their mean, since the cell's shape and its k-points can split them, and can lower the point group too. Wavenumbers are harmonic unless they're called anharmonic, and are for each element's commonest isotope. Whether a mode shows in infrared absorption or Raman scattering isn't calculated. A light atom's force constants and own wavenumbers are with every other atom held, along its three principal axes, and aren't lines of a spectrum. Its quartiles are those of the wavenumbers among which its kinetic energy along that axis is shared once all atoms move. Inside the host's bands these are rough, since they rest mostly on the perfect crystal's force constants, and are no sharp lines. A small v is a vacancy.", "notes": ["In the search r²SCAN preferred a somewhat different structure, so in r²SCAN this one may be metastable.", "In a cell of 64 sites with one k-point its structure, its electrons or its highest mode changed, so the methods aren't compared there, and HSE06 wasn't run.", "Its values may then still depend on the cell's size and the k-points."], "structure_in_r²SCAN": {"shape": "One H lies between the sites, with 1 As at 1.51 Å. A 4-fold site of B is empty, 0.69 Å from the H.", "point_group": "within 0.15 Å of C3v", "atoms_Å": {"H#1": "0.000 0.000 0.000", "As#2": "-0.902 -0.852 0.864"}, "largest_force_left_eV/Å": 0.005}, "electrons_in_r²SCAN": {"net_spin_μB": 0, "least_gap_within_one_spin_at_the_k_point_eV": 1.44, "energies_of_other_net_spins_above_it_unrelaxed_eV": {"2 μB": 1.48}}, "top_of_the_host's_phonon_bands_in_r²SCAN": "732 cm⁻¹, from the force constants of a perfect cell of 216 sites. Those lack the long-range field of the longest longitudinal optical waves, which may lie higher, or in a gap. Without that field a gap among the optical bands can also close, and a mode in it then isn't listed.", "local_modes": [{"r²SCAN_wavenumber_cm⁻¹": 2019, "degeneracy": 1, "lies": "176% above the host's phonon bands", "motion": "It mainly stretches As#2–H#1.", "shares_of_its_kinetic_energy": {"H#1": 0.99}, "moves_for_a_longest_of_1": {"H#1": "0.58 0.57 -0.58"}, "changes_of_bonds_with_those_moves": {"H#1–As#2": 1.01}, "direction_of_H#1's_move": "0° from a ⟨111⟩ direction", "isotopes_in_r²SCAN": [{"change": "D in place of H at H#1", "wavenumber_cm⁻¹": 1438, "shift_cm⁻¹": -580.7, "ratio_of_H's_to_D's": 1.404}], "anharmonic_in_r²SCAN": {"fundamental_cm⁻¹": 1802, "change_from_the_harmonic_%": -10.7, "first_overtone_cm⁻¹": 3320, "fundamental_with_D_cm⁻¹": 1333, "ratio_of_H's_to_D's": 1.352, "change_in_As#2–H#1_in_Å_and_energy_in_eV": ["-0.330 1.609", "-0.165 0.287", "0.000 0.000", "0.165 0.141", "0.330 0.381", "0.495 0.562", "0.660 0.629", "0.825 0.599"], "notes": ["The curve turns down again within its points, towards a second well.", "Of the terms that are left out, the neighbours' giving way to its mean pull would by itself lower it by roughly 1%."]}, "by_method_cm⁻¹": {"r²SCAN": 2019, "PBEsol": 1823, "RPBE": 1928}, "methods'_range_as_%_of_their_mean": 10.2}], "light_atoms_in_r²SCAN": [{"atom": "H#1", "neighbours_Å": {"As#2": 1.513}, "principal_axes": [{"axis": "-0.58 -0.57 0.58", "force_constant_eV/Å²": 14.9, "own_wavenumber_cm⁻¹": 2005, "quartiles_cm⁻¹": [2020, 2020, 2020]}, {"axis": "-0.81 0.34 -0.48", "force_constant_eV/Å²": 0.26, "own_wavenumber_cm⁻¹": 267, "quartiles_cm⁻¹": [80, 250, 290]}, {"axis": "-0.08 0.75 0.66", "force_constant_eV/Å²": 0.01, "note": "It's nearly free or unstable this way, and far from harmonic."}], "harmonic_zero_point_energy_saved_by_D_meV": 41}], "bonds_by_method_Å": {"H#1–As#2": {"r²SCAN": 1.513, "PBEsol": 1.548, "RPBE": 1.532}}, "host_crystal": {"primitive_cell_Å": ["2.3922 -2.3922 0.0000", "-2.3922 0.0000 -2.3922", "2.3922 2.3922 0.0000"], "supercell_matrices": {"64 sites": [[-2, 0, 2], [-2, 0, -2], [-2, -4, -2]]}}, "run_times": ["r²SCAN relaxation, force constants and local modes, in VASP, in the small cell, on a 2×2×2 k-mesh (64 atoms): 1,819 s on 16 vCPUs (Intel Xeon).", "r²SCAN relaxation and displacements, in VASP, in the small cell (64 atoms): 392 s on 16 vCPUs (AMD EPYC).", "PBEsol relaxation and displacements, in VASP, in the small cell, on a 2×2×2 k-mesh (64 atoms): 243 s on 16 vCPUs (AMD EPYC).", "RPBE relaxation and displacements, in VASP, in the small cell, on a 2×2×2 k-mesh (64 atoms): 228 s on 16 vCPUs (Intel Xeon).", "r²SCAN single point at another spin, in VASP, in the small cell, on a 2×2×2 k-mesh (64 atoms): 88 s on 32 vCPUs (AMD EPYC)."]}